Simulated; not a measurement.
{"material": "P6₃mc GaN(11-20) on P31c Si₃N₄(10-10)", "family": "junctions of semiconductors and insulators", "design": {"substrate": "Si3N4 P31c", "film": "GaN", "fit": 1}, "method": "One abrupt interface between two stoichiometric slabs in vacuum, at 0 K, with the film strained to the substrate. Indices are on the axes of each space group's standard setting. Each crystal was relaxed beforehand in r²SCAN+rVV10 in VASP. The learned potential PET-MAD ranked its faces and endings, and with D3 chose the arrangement, and but for magnetic metals and some other magnets set the film's thinning and inner displacements and each slab's far face, which DFT holds as they are. r²SCAN+rVV10 in our DFT code (PAW, 480 eV, dipole correction) relaxed up to 6 Å on each side of the interface, and the same atoms of each slab alone, for up to three pairs of endings. The values are those of the pair with the highest work of separation less the cost of its two cuts, which is the potential's less what the bare slabs gain in DFT. Band edges are those of the unstrained bulk crystals in HSE06, plus any spin–orbit shift from r²SCAN in VASP, lined up by the atoms' potentials in each slab's middle, and followed to the interface along any field there.", "check_against_measurements": {"summary": "The valence offsets were compared with published measurements on 103 pairs, whatever face was measured, and the conduction offsets on 40, many of them derived from measured gaps. They were 0.91 and 0.93 eV off (root mean square). Half of the valence offsets were within 0.38 eV, but 19 missed by over 1 eV, and the worst by 3.9 eV. Sorted afterwards, those with a face that is said to be made neutral by a partly filled plane, or with a warning of a field, did no better than predicting no change, and those with a gap of over 6 eV were about 1.2 eV off. The work and the dipole are unchecked. About a fifth of the library was added after this comparison: most of its magnets, ordered alloys and semimetals, every crystal of over 24 atoms, and those with Pr, Nd or a noble gas.", "properties": {"valence offset": {"bar": "missed, with a mean error in a change of 0.92 eV, against a bar of 0.35 and 1.76 for predicting no change", "least_change_taken_as_resolved": "0.95 eV"}, "conduction offset": {"bar": "missed, with a mean error in a change of 0.70 eV, against a bar of 0.35 and 1.42 for predicting no change", "least_change_taken_as_resolved": "0.95 eV"}}}, "warnings": ["Only those faces of Si₃N₄ that have small cells were tried, so it may have one of lower energy.", "Nothing tests how far the two crystals would react in time, or whether this interface could be grown. Other faces, endings or oxygen contents can give very different values."], "caution": "Some of these results are doubtful; see the notes after them.", "substrate": {"formula": "Si3N4", "space_group": "P31c", "lattice_lengths_A": [7.744, 7.744, 5.614], "face": "(10-10)", "cells_in_the_ending": 1, "outer_planes_before_relaxing": "N₂, Si₂N at 0.5 Å, Si at 1.1 Å, Si at 1.7 Å (the cut goes through a plane of N₄, and leaves it partly filled, with N₂)", "on_the_relaxed_bare_face": "each element's outermost atom lies at a depth of 0.0 Å for N and 0.7 Å for Si", "hse06_gap_eV": 6.14, "r2scan_rvv10_gap_without_spin_orbit_coupling_eV": 5.31, "spin_orbit_coupling_included": false, "bare_ionisation_energy_eV": 8.44, "bare_electron_affinity_eV": 2.3}, "film": {"formula": "GaN", "space_group": "P6_3mc", "lattice_lengths_A": [3.182, 3.182, 5.183], "face": "(11-20)", "cells_in_the_ending": 1, "outer_planes_before_relaxing": "Ga₂N₂, Ga₂N₂ at 1.6 Å", "on_the_relaxed_bare_face": "each element's outermost atom lies at a depth of 0.0 Å for N and 0.2 Å for Ga", "note": "The lattice lengths are the unstrained crystal's, and the bare levels the strained film's.", "hse06_gap_eV": 3.2, "r2scan_rvv10_gap_without_spin_orbit_coupling_eV": 2.32, "spin_orbit_coupling_included": true, "bare_ionisation_energy_eV": 6.64, "bare_electron_affinity_eV": 3.44}, "fit": "3 cells of GaN(11-20) on 2 of Si₃N₄(10-10), with [1-100] along [0001], in 86.9 Å² and 312 atoms; the film is strained by +1.8% and −0.4% in the plane and −0.4% along its normal", "values": {"valence_offset_eV": -0.47, "conduction_offset_eV": -3.42, "work_of_separation_J_per_m2": 2.15, "shortest_distance_across_A": 1.72, "interface_dipole_eV": -2.27, "alignment": "staggered (type II), with the lower conduction edge in GaN and the higher valence edge in Si₃N₄"}, "standard_errors": {"work_of_separation_J_per_m2": 0.12, "valence_offset_eV": 0.14, "conduction_offset_eV": 0.14, "interface_dipole_eV": 1.03, "shortest_distance_across_A": 0.01}, "definitions": {"valence_offset_eV": "The film's valence edge less the substrate's.", "conduction_offset_eV": "The film's conduction edge less the substrate's.", "work_of_separation_J_per_m2": "The energy to part the interface into two relaxed slabs, with the film still strained.", "shortest_distance_across_A": "The shortest distance between an atom of the substrate and one of the film.", "interface_dipole_eV": "How far joining raises the film's levels against the substrate's, from where a common vacuum level puts them.", "standard_errors": "Rough allowances for tied endings, a field in a slab, charge in r²SCAN's bands or a semimetal's gap on the k-mesh. They aren't statistical, and leave out the method's own error."}, "search": ["the learned potential PET-MAD, with D3's dispersion, relaxed 32 placings of 2 pairs of endings, and has a work of separation of 2.15 J/m² for this one", "Si₃N₄ ends, before relaxing and in one cell of its face, in N₂, Si₂N at 0.5 Å, Si at 1.1 Å, Si at 1.7 Å (the cut goes through a plane of N₄, and leaves it partly filled, with N₂)", "GaN ends, before relaxing and in one cell of its face, in Ga₂N₂, Ga₂N₂ at 1.6 Å"], "other_endings": ["in the same DFT with Si₃N₄ ending in Si, SiN at 0.7 Å, N₄ at 1.2 Å, Si at 1.7 Å (the cut goes through a plane of Si₂, and leaves it partly filled, with Si), which ranks 0.01 J/m² behind: valence offset −0.20 eV, conduction offset −3.14 eV, dipole −0.22 eV and work of separation 1.92 J/m², with a bare ionisation energy of 6.66 eV for Si₃N₄ and N–Si nearest across (its joined cell's furthest atom, of Si, moved 1.18 Å; less sure, for states deep in a bare slab's gap)", "another pair of endings ties with the first, in this ranking or in the potential's alone, so its values could have come first"], "bonding": "shortest distance across 1.72 Å (N–Si, the film's atom first); contacts within 1.17 times their covalent radii and 0.7 Å of both atoms' shortest: N–Si 5.8 per nm² at 1.72–1.85 Å, Ga–N 6.9 per nm² at 1.80–2.06 Å", "structure": {"cell_A": [[5.614, 0.0, 0.0], [0.0, 15.488, 0.0], [0.0, 0.0, 51.84]], "symbols": "N N N Si Si Si Si N N N N N Si Si Si Si N N N N N Si Si Si Si N N N N N N Si Si Si Si N N N N N Si Si Si Si N N N N N Si Si Si Si N N N N N N Si Si Si Si N N N N N Si Si Si Si N N N N N Si Si Si Si N N N N N N Si Si Si Si N N N N N Si Si Si Si N N N N N Si Si Si Si N N N N N N Si Si Si Si N N N N N Si Si Si Si N N N N N Si Si Si Si N N N N N N Si Si Si Si N N N N N Si Si Si Si N N N N N Si Si Si Si N N N Ga Ga N N Ga Ga N N Ga Ga N N Ga Ga N N Ga Ga N N Ga Ga N N Ga Ga N N Ga Ga N N Ga Ga N N Ga Ga N N Ga Ga N N Ga Ga N N Ga Ga N N Ga Ga N N Ga Ga N N Ga Ga N N Ga Ga N N Ga Ga N N Ga Ga N N Ga Ga N N Ga Ga N N Ga Ga N N Ga Ga N N Ga Ga N N Ga Ga N N Ga Ga N N Ga Ga N N Ga Ga N N Ga Ga N N Ga Ga N N Ga Ga N N Ga Ga N N Ga Ga N N Ga Ga N N Ga Ga N N Ga Ga N N", "substrate_atoms": 168, "positions_from_the_learned_potential_A": [[2.78, 3.97, 7.18], [0.84, 6.24, 6.6], [1.52, 1.29, 6.78], [0.68, 0.01, 7.29], [1.84, 5.33, 7.48], [1.75, 2.57, 7.79], [4.16, 3.57, 8.45], [0.14, 2.8, 8.69], [3.02, 2.41, 8.99], [5.45, 0.0, 8.83], [1.54, 5.55, 9.15], [4.27, 5.07, 9.35], [5.6, 6.18, 9.61], [5.58, 1.43, 9.88], [2.8, 5.23, 10.27], [2.79, 2.24, 10.64], [1.44, 1.18, 10.85], [4.35, 1.65, 11.14], [2.49, 3.85, 11.24], [0.18, 6.54, 11.3], [2.99, 6.52, 11.39], [1.59, 7.45, 11.75], [4.45, 6.43, 12.34], [4.45, 1.63, 12.88], [2.81, 4.09, 12.91], [4.34, 4.9, 13.15], [3.02, 2.45, 13.44], [1.64, 7.74, 13.46], [4.45, 7.74, 13.46], [0.22, 2.45, 13.48], [1.53, 4.9, 13.76], [5.61, 4.09, 14.01], [1.64, 1.63, 14.04], [1.64, 6.43, 14.58], [4.45, 7.43, 15.16], [0.22, 6.5, 15.57], [3.02, 6.54, 15.59], [5.3, 3.87, 15.69], [1.53, 1.69, 15.77], [4.34, 1.16, 16.07], [5.61, 2.3, 16.35], [5.61, 5.22, 16.73], [2.81, 1.35, 16.89], [2.81, 6.17, 17.28], [1.53, 5.03, 17.55], [4.34, 5.56, 17.85], [2.49, 7.74, 17.93], [0.22, 2.66, 18.03], [3.02, 2.63, 18.05], [1.64, 3.56, 18.47], [4.45, 2.56, 19.04], [4.45, 5.5, 19.59], [2.81, 0.22, 19.62], [4.34, 1.03, 19.86], [3.02, 6.32, 20.14], [1.64, 3.87, 20.17], [4.45, 3.87, 20.17], [0.22, 6.32, 20.19], [1.53, 1.03, 20.47], [5.61, 0.22, 20.71], [1.64, 5.5, 20.74], [1.66, 2.56, 21.3], [4.48, 3.52, 21.86], [0.24, 2.6, 22.26], [3.01, 2.71, 22.35], [5.29, 0.02, 22.43], [1.47, 5.51, 22.41], [4.4, 4.98, 22.72], [0.01, 6.18, 23.05], [5.61, 1.39, 23.48], [2.81, 5.14, 23.4], [2.77, 2.4, 24.1], [1.49, 1.22, 24.38], [4.39, 1.94, 24.57], [2.33, 4.01, 24.6], [0.29, 6.68, 24.77], [3.15, 6.56, 24.19], [1.91, 7.44, 24.94], [4.29, 6.47, 25.48], [4.36, 1.83, 26.33], [2.76, 4.29, 26.29], [4.32, 5.01, 26.27], [2.92, 2.64, 26.64], [4.26, 0.16, 26.63], [2.78, 11.72, 7.18], [0.84, 13.99, 6.6], [1.52, 9.03, 6.78], [0.68, 7.75, 7.29], [1.84, 13.07, 7.48], [1.75, 10.31, 7.79], [4.16, 11.32, 8.45], [0.14, 10.54, 8.69], [3.02, 10.15, 8.99], [5.45, 7.74, 8.83], [1.54, 13.3, 9.15], [4.27, 12.81, 9.35], [5.6, 13.92, 9.61], [5.58, 9.18, 9.88], [2.8, 12.98, 10.27], [2.79, 9.98, 10.64], [1.44, 8.93, 10.85], [4.35, 9.4, 11.14], [2.49, 11.59, 11.24], [0.18, 14.29, 11.3], [2.99, 14.26, 11.39], [1.59, 15.2, 11.75], [4.45, 14.17, 12.34], [4.45, 9.37, 12.88], [2.81, 11.84, 12.91], [4.34, 12.64, 13.15], [3.02, 10.2, 13.44], [1.64, 15.49, 13.46], [4.45, 15.49, 13.46], [0.22, 10.2, 13.48], [1.53, 12.64, 13.76], [5.61, 11.84, 14.01], [1.64, 9.37, 14.04], [1.64, 14.17, 14.58], [4.45, 15.17, 15.16], [0.22, 14.24, 15.57], [3.02, 14.28, 15.59], [5.3, 11.62, 15.69], [1.53, 9.43, 15.77], [4.34, 8.9, 16.07], [5.61, 10.05, 16.35], [5.61, 12.97, 16.73], [2.81, 9.09, 16.89], [2.81, 13.92, 17.28], [1.53, 12.77, 17.55], [4.34, 13.3, 17.85], [2.49, 15.49, 17.93], [0.22, 10.41, 18.03], [3.02, 10.37, 18.05], [1.64, 11.3, 18.47], [4.45, 10.3, 19.04], [4.45, 13.24, 19.59], [2.81, 7.97, 19.62], [4.34, 8.77, 19.86], [3.02, 14.07, 20.14], [1.64, 11.62, 20.17], [4.45, 11.62, 20.17], [0.22, 14.07, 20.19], [1.53, 8.77, 20.47], [5.61, 7.97, 20.71], [1.64, 13.24, 20.74], [1.66, 10.3, 21.29], [4.46, 11.33, 21.87], [0.24, 10.4, 22.27], [3.06, 10.42, 22.28], [5.33, 7.76, 22.4], [1.49, 13.29, 22.48], [4.3, 12.78, 22.83], [5.59, 13.93, 23.11], [0.06, 9.11, 23.43], [2.74, 12.98, 23.64], [2.88, 10.07, 23.97], [1.6, 8.95, 24.23], [4.44, 9.48, 24.58], [2.42, 11.58, 24.65], [0.17, 14.28, 24.81], [2.89, 14.29, 24.76], [1.56, 15.24, 25.32], [4.3, 14.19, 25.74], [4.32, 9.02, 26.27], [2.79, 11.58, 26.34], [4.11, 12.66, 26.56], [3.14, 10.03, 26.92], [3.15, 7.63, 26.29], [4.33, 3.53, 45.02], [2.86, 6.11, 45.02], [4.53, 5.34, 45.24], [2.66, 7.92, 45.24], [1.7, 3.41, 43.72], [5.49, 5.99, 43.72], [1.71, 5.36, 43.68], [5.48, 7.94, 43.68], [4.52, 3.41, 42.06], [2.67, 6.0, 42.06], [4.53, 5.37, 42.09], [2.66, 7.95, 42.09], [1.72, 3.41, 40.51], [5.47, 5.99, 40.51], [1.72, 5.36, 40.51], [5.48, 7.94, 40.51], [4.53, 3.41, 38.92], [2.67, 5.99, 38.92], [4.52, 5.36, 38.92], [2.67, 7.94, 38.92], [1.72, 3.41, 37.34], [5.47, 5.99, 37.34], [1.72, 5.36, 37.34], [5.48, 7.94, 37.34], [4.53, 3.41, 35.75], [2.67, 5.99, 35.75], [4.52, 5.36, 35.75], [2.67, 7.94, 35.75], [1.72, 3.41, 34.17], [5.47, 5.99, 34.17], [1.72, 5.36, 34.17], [5.48, 7.94, 34.17], [4.52, 3.48, 32.58], [2.65, 6.0, 32.5], [4.55, 5.43, 32.5], [2.65, 7.96, 32.5], [1.68, 3.47, 30.94], [5.47, 5.98, 30.79], [1.75, 5.4, 30.81], [5.48, 7.97, 30.78], [4.44, 3.17, 29.34], [2.72, 5.9, 29.06], [4.56, 5.13, 29.25], [2.73, 7.95, 29.2], [1.63, 2.02, 27.73], [5.61, 4.79, 27.58], [1.8, 5.12, 27.48], [5.6, 8.62, 27.36], [4.33, 13.86, 45.02], [2.86, 0.95, 45.02], [4.53, 0.18, 45.24], [2.66, 2.76, 45.24], [1.7, 13.74, 43.72], [5.49, 0.83, 43.72], [1.71, 0.2, 43.68], [5.48, 2.78, 43.68], [4.52, 13.74, 42.06], [2.67, 0.83, 42.06], [4.53, 0.21, 42.09], [2.66, 2.79, 42.09], [1.72, 13.73, 40.51], [5.47, 0.83, 40.51], [1.72, 0.2, 40.51], [5.48, 2.78, 40.51], [4.53, 13.73, 38.92], [2.67, 0.83, 38.92], [4.52, 0.2, 38.92], [2.67, 2.78, 38.92], [1.72, 13.73, 37.34], [5.47, 0.83, 37.34], [1.72, 0.2, 37.34], [5.48, 2.78, 37.34], [4.53, 13.73, 35.75], [2.67, 0.83, 35.75], [4.52, 0.2, 35.75], [2.67, 2.78, 35.75], [1.72, 13.73, 34.17], [5.47, 0.83, 34.17], [1.72, 0.2, 34.17], [5.48, 2.78, 34.17], [4.47, 13.73, 32.73], [2.69, 0.89, 32.72], [4.49, 0.2, 32.66], [2.66, 2.83, 32.55], [1.67, 13.7, 31.18], [5.53, 0.91, 31.21], [1.66, 0.15, 31.2], [5.46, 2.81, 30.99], [4.53, 13.81, 29.95], [2.83, 0.83, 29.95], [4.54, 0.26, 29.75], [2.55, 2.58, 29.44], [1.88, 13.78, 28.06], [5.37, 15.42, 28.04], [1.55, 0.01, 27.13], [5.42, 2.56, 27.62], [4.33, 8.69, 45.02], [2.86, 11.28, 45.02], [4.53, 10.5, 45.24], [2.66, 13.08, 45.24], [1.7, 8.57, 43.72], [5.49, 11.16, 43.72], [1.71, 10.52, 43.68], [5.48, 13.1, 43.68], [4.52, 8.58, 42.06], [2.67, 11.16, 42.06], [4.53, 10.53, 42.09], [2.66, 13.11, 42.09], [1.72, 8.57, 40.51], [5.47, 11.15, 40.51], [1.72, 10.53, 40.51], [5.48, 13.11, 40.51], [4.53, 8.57, 38.92], [2.67, 11.15, 38.92], [4.52, 10.53, 38.92], [2.67, 13.11, 38.92], [1.72, 8.57, 37.34], [5.47, 11.15, 37.34], [1.72, 10.53, 37.34], [5.48, 13.11, 37.34], [4.53, 8.57, 35.75], [2.67, 11.15, 35.75], [4.52, 10.53, 35.75], [2.67, 13.11, 35.75], [1.72, 8.57, 34.17], [5.47, 11.15, 34.17], [1.72, 10.53, 34.17], [5.48, 13.11, 34.17], [4.55, 8.52, 32.5], [2.68, 11.09, 32.56], [4.54, 10.47, 32.56], [2.68, 13.05, 32.67], [1.77, 8.54, 30.83], [5.48, 11.12, 31.0], [1.75, 10.53, 30.86], [5.52, 13.03, 31.33], [4.61, 8.76, 29.14], [2.68, 11.35, 29.33], [4.56, 10.77, 29.31], [2.77, 13.29, 29.68], [1.9, 8.66, 27.59], [5.34, 11.94, 27.83], [1.64, 11.91, 27.57], [0.07, 13.67, 28.56]], "relaxed_positions_A": [[2.78, 3.97, 7.18], [0.84, 6.24, 6.6], [1.52, 1.29, 6.78], [0.68, 0.01, 7.29], [1.84, 5.33, 7.48], [1.75, 2.57, 7.79], [4.16, 3.57, 8.45], [0.14, 2.8, 8.69], [3.02, 2.41, 8.99], [5.45, 0.0, 8.83], [1.54, 5.55, 9.15], [4.27, 5.07, 9.35], [5.6, 6.18, 9.61], [5.58, 1.43, 9.88], [2.8, 5.23, 10.27], [2.79, 2.24, 10.64], [1.44, 1.18, 10.85], [4.35, 1.65, 11.14], [2.49, 3.85, 11.24], [0.18, 6.54, 11.3], [2.99, 6.52, 11.39], [1.59, 7.45, 11.75], [4.45, 6.43, 12.34], [4.45, 1.63, 12.88], [2.81, 4.09, 12.91], [4.34, 4.9, 13.15], [3.02, 2.45, 13.44], [1.64, 7.74, 13.46], [4.45, 7.74, 13.46], [0.22, 2.45, 13.48], [1.53, 4.9, 13.76], [5.61, 4.09, 14.01], [1.64, 1.63, 14.04], [1.64, 6.43, 14.58], [4.45, 7.43, 15.16], [0.22, 6.5, 15.57], [3.02, 6.54, 15.59], [5.3, 3.87, 15.69], [1.53, 1.69, 15.77], [4.34, 1.16, 16.07], [5.61, 2.3, 16.35], [5.61, 5.22, 16.73], [2.81, 1.35, 16.89], [2.81, 6.17, 17.28], [1.53, 5.03, 17.55], [4.34, 5.56, 17.85], [2.49, 7.74, 17.93], [0.22, 2.66, 18.03], [3.02, 2.63, 18.05], [1.64, 3.56, 18.47], [4.45, 2.56, 19.04], [4.45, 5.5, 19.59], [2.81, 0.22, 19.62], [4.34, 1.03, 19.86], [3.02, 6.32, 20.14], [1.64, 3.87, 20.17], [4.45, 3.87, 20.17], [0.22, 6.32, 20.19], [1.53, 1.03, 20.47], [5.61, 0.22, 20.71], [1.64, 5.5, 20.74], [1.65, 2.56, 21.29], [4.48, 3.52, 21.85], [0.24, 2.6, 22.26], [3.0, 2.71, 22.36], [5.31, 0.02, 22.44], [1.48, 5.51, 22.42], [4.4, 4.98, 22.73], [0.01, 6.18, 23.05], [5.61, 1.39, 23.48], [2.81, 5.13, 23.41], [2.77, 2.41, 24.1], [1.49, 1.23, 24.4], [4.39, 1.93, 24.59], [2.34, 4.01, 24.63], [0.3, 6.68, 24.79], [3.14, 6.55, 24.22], [1.92, 7.44, 24.95], [4.31, 6.46, 25.49], [4.36, 1.83, 26.34], [2.77, 4.3, 26.31], [4.33, 5.01, 26.29], [2.93, 2.65, 26.67], [4.26, 0.16, 26.65], [2.78, 11.72, 7.18], [0.84, 13.99, 6.6], [1.52, 9.03, 6.78], [0.68, 7.75, 7.29], [1.84, 13.07, 7.48], [1.75, 10.31, 7.79], [4.16, 11.32, 8.45], [0.14, 10.54, 8.69], [3.02, 10.15, 8.99], [5.45, 7.74, 8.83], [1.54, 13.3, 9.15], [4.27, 12.81, 9.35], [5.6, 13.92, 9.61], [5.58, 9.18, 9.88], [2.8, 12.98, 10.27], [2.79, 9.98, 10.64], [1.44, 8.93, 10.85], [4.35, 9.4, 11.14], [2.49, 11.59, 11.24], [0.18, 14.29, 11.3], [2.99, 14.26, 11.39], [1.59, 15.2, 11.75], [4.45, 14.17, 12.34], [4.45, 9.37, 12.88], [2.81, 11.84, 12.91], [4.34, 12.64, 13.15], [3.02, 10.2, 13.44], [1.64, 15.49, 13.46], [4.45, 15.49, 13.46], [0.22, 10.2, 13.48], [1.53, 12.64, 13.76], [5.61, 11.84, 14.01], [1.64, 9.37, 14.04], [1.64, 14.17, 14.58], [4.45, 15.17, 15.16], [0.22, 14.24, 15.57], [3.02, 14.28, 15.59], [5.3, 11.62, 15.69], [1.53, 9.43, 15.77], [4.34, 8.9, 16.07], [5.61, 10.05, 16.35], [5.61, 12.97, 16.73], [2.81, 9.09, 16.89], [2.81, 13.92, 17.28], [1.53, 12.77, 17.55], [4.34, 13.3, 17.85], [2.49, 15.49, 17.93], [0.22, 10.41, 18.03], [3.02, 10.37, 18.05], [1.64, 11.3, 18.47], [4.45, 10.3, 19.04], [4.45, 13.24, 19.59], [2.81, 7.97, 19.62], [4.34, 8.77, 19.86], [3.02, 14.07, 20.14], [1.64, 11.62, 20.17], [4.45, 11.62, 20.17], [0.22, 14.07, 20.19], [1.53, 8.77, 20.47], [5.61, 7.97, 20.71], [1.64, 13.24, 20.74], [1.66, 10.3, 21.28], [4.47, 11.33, 21.88], [0.24, 10.4, 22.28], [3.06, 10.41, 22.29], [5.34, 7.76, 22.41], [1.49, 13.29, 22.49], [4.31, 12.79, 22.84], [5.6, 13.93, 23.11], [0.06, 9.12, 23.44], [2.74, 12.97, 23.65], [2.88, 10.08, 23.97], [1.6, 8.96, 24.25], [4.44, 9.49, 24.59], [2.43, 11.59, 24.67], [0.16, 14.28, 24.83], [2.89, 14.28, 24.77], [1.56, 15.24, 25.33], [4.3, 14.2, 25.75], [4.33, 9.02, 26.28], [2.78, 11.58, 26.35], [4.08, 12.69, 26.61], [3.17, 10.04, 26.95], [3.18, 7.64, 26.31], [4.33, 3.52, 45.04], [2.87, 6.1, 45.04], [4.53, 5.33, 45.26], [2.66, 7.91, 45.26], [1.7, 3.4, 43.74], [5.5, 5.98, 43.74], [1.72, 5.35, 43.7], [5.48, 7.93, 43.7], [4.53, 3.4, 42.08], [2.68, 5.98, 42.08], [4.54, 5.36, 42.11], [2.67, 7.94, 42.11], [1.73, 3.4, 40.53], [5.48, 5.98, 40.53], [1.72, 5.35, 40.53], [5.48, 7.93, 40.53], [4.53, 3.4, 38.94], [2.67, 5.98, 38.94], [4.53, 5.35, 38.94], [2.68, 7.93, 38.94], [1.73, 3.4, 37.36], [5.48, 5.98, 37.36], [1.72, 5.35, 37.36], [5.48, 7.93, 37.36], [4.53, 3.4, 35.77], [2.67, 5.98, 35.77], [4.53, 5.35, 35.77], [2.68, 7.93, 35.77], [1.73, 3.4, 34.19], [5.48, 5.98, 34.19], [1.72, 5.35, 34.19], [5.48, 7.93, 34.19], [4.53, 3.47, 32.59], [2.65, 5.99, 32.51], [4.55, 5.41, 32.53], [2.66, 7.94, 32.53], [1.68, 3.45, 30.95], [5.47, 5.96, 30.8], [1.76, 5.38, 30.83], [5.49, 7.96, 30.8], [4.43, 3.16, 29.35], [2.73, 5.9, 29.07], [4.56, 5.13, 29.27], [2.75, 7.94, 29.24], [1.63, 2.0, 27.73], [5.61, 4.76, 27.6], [1.81, 5.14, 27.51], [5.62, 8.63, 27.39], [4.33, 13.85, 45.04], [2.87, 0.94, 45.04], [4.53, 0.16, 45.26], [2.66, 2.75, 45.26], [1.7, 13.72, 43.74], [5.5, 0.82, 43.74], [1.72, 0.18, 43.7], [5.48, 2.77, 43.7], [4.53, 13.73, 42.08], [2.68, 0.82, 42.08], [4.54, 0.2, 42.11], [2.67, 2.78, 42.11], [1.73, 13.72, 40.53], [5.48, 0.82, 40.53], [1.72, 0.19, 40.53], [5.48, 2.77, 40.53], [4.53, 13.72, 38.94], [2.67, 0.82, 38.94], [4.53, 0.19, 38.94], [2.68, 2.77, 38.94], [1.73, 13.72, 37.36], [5.48, 0.82, 37.36], [1.72, 0.19, 37.36], [5.48, 2.77, 37.36], [4.53, 13.72, 35.77], [2.67, 0.82, 35.77], [4.53, 0.19, 35.77], [2.68, 2.77, 35.77], [1.73, 13.72, 34.19], [5.48, 0.82, 34.19], [1.72, 0.19, 34.19], [5.48, 2.77, 34.19], [4.48, 13.72, 32.75], [2.69, 0.88, 32.72], [4.49, 0.19, 32.69], [2.66, 2.82, 32.58], [1.68, 13.69, 31.19], [5.52, 0.9, 31.22], [1.67, 0.14, 31.21], [5.45, 2.8, 31.01], [4.54, 13.79, 29.98], [2.81, 0.78, 29.92], [4.55, 0.25, 29.76], [2.55, 2.55, 29.47], [1.9, 13.74, 28.07], [5.38, 15.39, 28.05], [1.55, 0.0, 27.16], [5.43, 2.57, 27.64], [4.33, 8.68, 45.04], [2.87, 11.26, 45.04], [4.53, 10.49, 45.26], [2.66, 13.07, 45.26], [1.7, 8.56, 43.74], [5.5, 11.14, 43.74], [1.72, 10.51, 43.7], [5.48, 13.09, 43.7], [4.53, 8.57, 42.08], [2.68, 11.15, 42.08], [4.54, 10.52, 42.11], [2.67, 13.1, 42.11], [1.73, 8.56, 40.53], [5.48, 11.14, 40.53], [1.72, 10.51, 40.53], [5.48, 13.1, 40.53], [4.53, 8.56, 38.94], [2.67, 11.14, 38.94], [4.53, 10.51, 38.94], [2.68, 13.1, 38.94], [1.73, 8.56, 37.36], [5.48, 11.14, 37.36], [1.72, 10.51, 37.36], [5.48, 13.1, 37.36], [4.53, 8.56, 35.77], [2.67, 11.14, 35.77], [4.53, 10.51, 35.77], [2.68, 13.1, 35.77], [1.73, 8.56, 34.19], [5.48, 11.14, 34.19], [1.72, 10.51, 34.19], [5.48, 13.1, 34.19], [4.56, 8.5, 32.51], [2.68, 11.08, 32.56], [4.54, 10.45, 32.59], [2.69, 13.04, 32.69], [1.78, 8.53, 30.85], [5.49, 11.12, 31.01], [1.75, 10.52, 30.89], [5.54, 13.02, 31.36], [4.62, 8.76, 29.15], [2.68, 11.34, 29.33], [4.56, 10.76, 29.34], [2.78, 13.26, 29.71], [1.93, 8.64, 27.6], [5.33, 11.93, 27.86], [1.63, 11.87, 27.59], [0.09, 13.64, 28.6]], "largest_force_eV_per_A": 0.069}, "notes_on_the_results": {"warnings": ["Si₃N₄'s bare levels, and so the dipole, are those of its partly filled plane, and may be far from a real surface's. So may the line-up, where the crystals hardly bond.", "The joined cell has rearranged, moving an atom of N in Si₃N₄ by 1.4 Å and an atom of Ga in GaN by 1.4 Å, and another search could end elsewhere.", "Alone, the slab of Si₃N₄ has rearranged, moving an atom of N by 1.2 Å. Its bare levels are that slab's, and the work is measured against it."]}, "run_times": ["structure search with the learned potential PET-MAD and D3 (312 atoms): 1,328 s on 16 vCPUs (AMD EPYC).", "r²SCAN+rVV10 potentials and edges of a bulk crystal in our DFT code, 2 runs (4 to 28 atoms): 6 to 8 s each on 16 vCPUs (AMD EPYC, Intel Xeon).", "HSE06 band edges of a bulk crystal in our DFT code, 2 runs (4 to 28 atoms): 9 to 12 s each on 16 vCPUs (AMD EPYC, Intel Xeon).", "r²SCAN+rVV10 relaxation of a slab in our DFT code, 5 runs (144 to 312 atoms): 178 to 1,518 s each on 16 vCPUs (AMD EPYC).", "r²SCAN+rVV10 single point of a slab in our DFT code, 5 runs (144 to 312 atoms): 47 to 379 s each on 16 vCPUs (AMD EPYC, Intel Xeon)."]}